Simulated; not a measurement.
{"series": "Competing phases: perovskite AInO₃, stress-free", "what_changes": "A", "about": "These values are gathered from the members' own records, and the series may have further members that aren't given here. A pair of members is compared in the methods that have both. The methods disagree on it if two put it in opposite orders, each by more than any stated margin, and it's otherwise too close to tell if one is within that margin. Signs are counted likewise. A percentage is null where the mean size is within the margin. Agreement between methods doesn't show that they're right.", "quantities": [{"quantity": "the ilmenite-type phase's energy over the perovskite one's, in meV per formula unit", "methods_and_checks": ["DFT in VASP at 0 K, in small ordered cells, from structures that the learned potential PET-MAD proposed. Each functional has its own relaxations, but for HSE06, which is on the r²SCAN+rVV10 structures. For such cells it has no check against measurements."], "members": [{"member": "La", "r²SCAN+rVV10": 590.9, "PBEsol": 470.4, "LDA": 540.7, "HSE06": 479.0}, {"member": "Nd", "r²SCAN+rVV10": 488.5, "PBEsol": 380.4, "LDA": 447.8}], "agreement": {"margin": 1.5, "all methods": {"on_each_member's_sign": {"agree": 2, "disagree": 0}, "on_each_pair's_order": {"agree": 1, "disagree": 0}}, "PBEsol against r²SCAN+rVV10": {"on_each_member's_sign": {"agree": 2, "disagree": 0}, "on_each_pair's_order": {"agree": 1, "disagree": 0}, "mean_difference": -114.0, "mean_absolute_difference_as_percent_of_the_mean_size": 21.2, "mean_absolute_difference_in_changes_between_members_as_percent_of_their_mean_size": 12.1}, "LDA against r²SCAN+rVV10": {"on_each_member's_sign": {"agree": 2, "disagree": 0}, "on_each_pair's_order": {"agree": 1, "disagree": 0}, "mean_difference": -45.4, "mean_absolute_difference_as_percent_of_the_mean_size": 8.4, "mean_absolute_difference_in_changes_between_members_as_percent_of_their_mean_size": 9.3}}}, {"quantity": "the 4H hexagonal phase's energy over the perovskite one's, in meV per formula unit", "methods_and_checks": ["DFT in VASP at 0 K, in small ordered cells, from structures that the learned potential PET-MAD proposed. Each functional has its own relaxations, but for HSE06, which is on the r²SCAN+rVV10 structures. For such cells it has no check against measurements."], "members": [{"member": "La", "note": "From some starts the learned potential relaxed the 4H hexagonal cell into another structure, which it put about 57 meV per formula unit lower, so that cell is probably only metastable.", "r²SCAN+rVV10": 601.7, "PBEsol": 487.5, "LDA": 563.3, "HSE06": 481.8}, {"member": "Nd", "note": "From some starts the learned potential relaxed the 4H hexagonal cell into another structure, which it put about 244 meV per formula unit lower, so that cell is probably only metastable. ", "r²SCAN+rVV10": 617.1, "PBEsol": 505.6, "LDA": 586.9, "HSE06": 475.1}], "agreement": {"margin": 1.5, "all methods": {"on_each_member's_sign": {"agree": 2, "disagree": 0}, "on_each_pair's_order": {"agree": 0, "disagree": 1}}, "PBEsol against r²SCAN+rVV10": {"on_each_member's_sign": {"agree": 2, "disagree": 0}, "on_each_pair's_order": {"agree": 1, "disagree": 0}, "mean_difference": -113.0, "mean_absolute_difference_as_percent_of_the_mean_size": 18.5, "mean_absolute_difference_in_changes_between_members_as_percent_of_their_mean_size": 17.5}, "LDA against r²SCAN+rVV10": {"on_each_member's_sign": {"agree": 2, "disagree": 0}, "on_each_pair's_order": {"agree": 1, "disagree": 0}, "mean_difference": -34.3, "mean_absolute_difference_as_percent_of_the_mean_size": 5.6, "mean_absolute_difference_in_changes_between_members_as_percent_of_their_mean_size": 53.2}, "HSE06 against r²SCAN+rVV10": {"on_each_member's_sign": {"agree": 2, "disagree": 0}, "on_each_pair's_order": {"agree": 0, "disagree": 1}, "mean_difference": -131.0, "mean_absolute_difference_as_percent_of_the_mean_size": 21.5, "mean_absolute_difference_in_changes_between_members_as_percent_of_their_mean_size": 143.5}}}]}